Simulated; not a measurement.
{"property": "binding of a point defect to a dislocation", "host": "Rh", "host_structure": "fcc", "dislocation": "1/2⟨110⟩ edge dislocation", "burgers_vector": "1/2⟨110⟩, 2.67 Å long", "line": "⟨112⟩", "glide_plane": "{111}", "defect": "Sb in place of Rh", "series": ["Substitutes for Rh, and its vacancy, at the 1/2⟨110⟩ edge dislocation in Rh, by defect", "Sb in place of Rh at the dislocations of Rh, by dislocation", "Substitutional Sb at the 1/2⟨110⟩ edge dislocation in fcc elements, by host"], "definition": "The defect's energy in the perfect crystal less that at its best place found at the core, each over the same cell without it, so that a positive value means attraction. The defect is defined by the atoms added and removed, and may take any shape.", "cell": "A periodic cell of 744 atoms, 9.3 Å long along the line, has two straight dislocations of opposite sign. Each lies 24 Å from the nearest other, and the cell was strained to cancel its mean normal stresses across the line, which leaves shear stresses of up to 1.4 GPa. Like dislocations repeat every 42 Å on a glide plane, which makes a split or spread core narrower than a lone one. One dislocation takes the defect.", "method": "Plane-wave PAW DFT in our DFT code, at 0 K, with no vibrations or spin–orbit coupling. Every run has a cutoff of 330 eV (the middle of its fade, and below the program's default for many elements), with our DFT code's larger frozen core for Rh, and Gaussian smearing of 0.25 eV. PBEsol relaxed the structures, at its own lattice. The values in r²SCAN and RPBE are single points on those, scaled to each one's own volume. Each supercell's energy follows our DFT code's search for lower electronic states, magnetic ones included. The reference is a perfect supercell of 288 atoms with the same length along the line. Forces are under 0.02 eV/Å, with the atoms over 11 Å across the line from the defect held, on a 1×1×2 k-mesh that is shifted by a quarter step. Half-shifted meshes of 2×2×7 and 3×3×7 in the two cells, run from the same moments with no new search, change PBEsol's binding by +0.07 eV, which is added to each method's value. They also decide between places within 0.08 eV.", "search": "At the core the learned potential PET-MAD made 47 relaxations, from unlike sites and from random leaps. DFT relaxed 5 structures: the lowest of those and some sites picked for their strain or bonding. The perfect crystal was searched likewise, with 1 in DFT.", "known_errors": "This kind of calculation narrowly missed its check against measurements. r²SCAN gave 9 of 13 bindings within a factor of 1.5 (median error 18%), while H in Al, N in Fe, O in Ta and Ag in Al were 36 to 70% too weak. Differences between like cases had 13 of 16 signs right, but a median error of 53%, where 50% was allowed. That covers only the hosts Al, Fe, Ni, Cu, Ag, Ta and W. In a test with embedded-atom potentials, this cell bound a vacancy 16% more strongly in Al and 26% more strongly in Cu than a cell over twice as wide. In 5 DFT repeats, a line at least half as long again changed the binding by 0.015 eV (3%) on average. In 11 random cases, a search twice as wide and from another seed changed none by over 0.03 eV (3%). On nine bindings in Al, Cu, Mo and W, eight of them in smaller cells, r²SCAN in VASP differed by 0.012 eV (2%) on average, and by at most 0.035 eV (9%). On 27 in Al, Nb and Ta it differed by 0.029 eV (4%) on average, and most for Fe, whose moments differed too: by 0.12 eV (14%) in Ta, and by 0.23 eV in Nb, where our DFT code found no binding. In 58 tests of r²SCAN, PBEsol and RPBE on small cells, these settings gave forces within 0.5% of those at 600 eV with the default cores.", "binding_energy_eV": {"PBEsol": 0.68, "r²SCAN": 0.65, "RPBE": 0.59}, "agreement": "All find attraction. They span 0.09 eV, or 14% of their mean size.", "by_place": {"about": "PBEsol's binding at each unlike place that it relaxed, on the relaxations' mesh, plus the finer meshes' change of the best place's binding. So the other rows can be 0.1 eV off.", "columns": ["x from the core's middle (Å)", "y", "the clean site's volume (% over the crystal's)", "nearest atoms", "binding (eV)"], "rows": [[0.2, 3.4, 4.5, "12 Rh at 2.65–3.00 Å", 0.68], [-4.1, 1.4, 7.6, "13 Rh at 2.62–3.22 Å", 0.68], [-4.9, -0.8, -2.3, "11 Rh at 2.56–2.79 Å", 0.06], [18.4, -0.3, 0.0, "12 Rh at 2.71–2.74 Å", 0.02, "between the dislocations"], [-3.7, -3.1, -3.2, "12 Rh at 2.60–2.78 Å", -0.24]]}, "structures_in_PBEsol": {"about": "Of the main states. Atoms are given in Å from the guest, with z along the line, and at the core y normal to {111}. The crystal's nearest neighbours are 2.67 Å apart. A Löwdin charge depends on its basis, and suits only a comparison of the two places.", "clean_core": {"atoms_unlike_the_crystal's_by_common_neighbour_analysis_in_4.63_ang_of_line": {"hcp": 10, "other": 8}}, "at_the_core": {"ang_from_the_core's_middle": 3.4, "side": "away from the extra half-plane (stretched)", "clean_site's_Voronoi_volume_percent_over_the_crystal's": 4.5, "nearest_atoms": "12 Rh at 2.65–3.00 Å", "ang_off_its_site": 0.04, "host_atoms_that_moved_over_0.3_bonds": 0, "Lowdin_charge_e": 0.12, "moment_added_to_the_cell_muB": 0.0, "atoms": ["Sb 0.00 0.00 0.00", "Rh -1.51 -2.10 -0.60", "Rh 1.51 -2.10 -0.60", "Rh 1.46 2.16 0.70", "Rh -1.46 2.16 0.70", "Rh 0.00 2.17 -1.66", "Rh -0.01 -2.12 1.78", "Rh 1.50 0.00 2.36", "Rh -1.51 0.00 2.36", "Rh -1.51 0.01 -2.36", "Rh 1.51 0.01 -2.36", "Rh 3.00 0.02 -0.03", "Rh -3.00 0.02 -0.02", "Rh -0.01 -2.10 -2.88", "Rh 0.00 2.14 3.01", "Rh 2.83 2.19 -1.63", "Rh -2.83 2.19 -1.63", "Rh 2.92 -2.10 1.68", "Rh -2.93 -2.10 1.69"]}, "in_the_perfect_crystal": {"nearest_atoms": "12 Rh at 2.71–2.72 Å", "ang_off_its_site": 0.0, "host_atoms_that_moved_over_0.3_bonds": 0, "Lowdin_charge_e": 0.14, "moment_added_to_the_cell_muB": 0.0, "atoms": ["Sb 0.00 0.00 0.00", "Rh 1.36 0.00 2.35", "Rh -1.36 0.00 -2.35", "Rh -1.36 0.00 2.35", "Rh 1.36 0.00 -2.35", "Rh 1.36 -2.22 -0.78", "Rh -1.36 2.22 0.78", "Rh 0.00 -2.22 1.57", "Rh 0.00 2.22 -1.57", "Rh -1.36 -2.22 -0.78", "Rh 1.36 2.22 0.78", "Rh -2.72 0.00 0.00", "Rh 2.72 0.00 0.00", "Rh 0.00 -2.19 -3.09", "Rh 0.00 2.19 3.09", "Rh -2.68 -2.19 1.54", "Rh 2.68 2.19 -1.54", "Rh 2.68 -2.19 1.54", "Rh -2.68 2.19 -1.55"]}}, "run_times": ["PBEsol relaxation of the host alone in the dipole's cell, with a search for lower electronic states, in our DFT code (744 atoms): 226 s on one H200.", "a search of a defect's sites and shapes, with the learned potential PET-MAD, 2 runs (288 to 744 atoms): 142 to 212 s each on 16 vCPUs (AMD EPYC).", "PBEsol relaxation of the defect in the dipole's cell, with a search for lower electronic states, in our DFT code, 5 runs (744 atoms): 214 to 231 s each on one H100.", "PBEsol single point of the host alone in the dipole's cell, on a finer mesh, in our DFT code (744 atoms): 194 s on one H200.", "PBEsol single point of the defect in the dipole's cell, on a finer mesh, in our DFT code, which lacked memory, which ended unfinished, 2 runs: 2 to 3 s each on 32 vCPUs (AMD EPYC).", "PBEsol single point of the host alone in the dipole's cell, on a finer mesh, in our DFT code (744 atoms): 136 s on one H100.", "PBEsol single point of the defect in the dipole's cell, on a finer mesh, in our DFT code, 2 runs (744 atoms): 234 s each on one H100.", "r²SCAN single point of the defect in the dipole's cell, with a search for lower electronic states, in our DFT code (744 atoms): 396 s on one H100.", "r²SCAN single point of the host alone in the dipole's cell, with a search for lower electronic states, in our DFT code (744 atoms): 344 s on one H200.", "RPBE single point of the defect in the dipole's cell, with a search for lower electronic states, in our DFT code (744 atoms): 209 s on one H100.", "RPBE single point of the host alone in the dipole's cell, with a search for lower electronic states, in our DFT code (744 atoms): 210 s on one H200.", "PBEsol relaxation of the host alone in the perfect supercell, with a search for lower electronic states, in our DFT code (288 atoms): 783 s on 16 vCPUs (AMD EPYC).", "PBEsol relaxation of the defect in the perfect supercell, with a search for lower electronic states, in our DFT code (288 atoms): 31 s on one H100.", "PBEsol single point of the host alone in the perfect supercell, on a finer mesh, in our DFT code (288 atoms): 35 s on one H200.", "PBEsol single point of the defect in the perfect supercell, on a finer mesh, in our DFT code (288 atoms): 31 s on one H100.", "r²SCAN single point of the defect in the perfect supercell, with a search for lower electronic states, in our DFT code (288 atoms): 44 s on one H100.", "r²SCAN single point of the host alone in the perfect supercell, with a search for lower electronic states, in our DFT code (288 atoms): 1,391 s on 16 vCPUs (AMD EPYC).", "RPBE single point of the defect in the perfect supercell, with a search for lower electronic states, in our DFT code (288 atoms): 28 s on one H100.", "RPBE single point of the host alone in the perfect supercell, with a search for lower electronic states, in our DFT code (288 atoms): 789 s on 16 vCPUs (AMD EPYC)."]}